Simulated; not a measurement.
{"step": "NHNH* → NHN* + H*", "face": "Rh(111)", "method": "r²SCAN+rVV10 single points in two plane-wave PAW programs, our DFT code and VASP 6.6.1 (at 600 eV, mostly on its GW or hard potentials, with real-space projectors and from a rough start in RPBE), on a saddle and the minima on its two sides, as rev-vdW-DF2 made them from a learned potential's path. They share the slab of 64 atoms, the k-mesh and the smearing. Both values are without spin, so that they can be compared. rev-vdW-DF2 found no moment at the saddle, though r²SCAN may have a lower, magnetic state. The minima needn't be the lowest states of the reactants and products, and a star marks what is adsorbed. This tests the programs, and says nothing of the functional's own error.", "bonded": {"before": "N to 1 Rh; N to 2 Rh", "top": "N to 1 Rh; H to 1 Rh; N to 2 Rh", "after": "N to 1 Rh; H to 3 Rh; N to 2 Rh"}, "top_above_the_minimum_before_it_eV": {"our DFT code": 0.892, "VASP": 0.888, "difference": "0.004 eV, 0.4% of their mean size"}, "top_above_the_minimum_after_it_eV": {"our DFT code": 0.992, "VASP": 0.992, "difference": "0.000 eV, 0.0% of their mean size"}, "run_times": ["r²SCAN+rVV10 single point on a slab in our DFT code, with a search for lower electronic states, 3 runs (68 atoms): 124 to 204 s each on 16 vCPUs (AMD EPYC)."]}